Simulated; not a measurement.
{"formula": "Zr6AuGa", "space_group": "Pm-3", "property": "plasma frequency and Fermi velocity", "method": {"name": "r²SCAN", "program": "The DFT code and BoltzTraP2 26.3.1", "known_error": "In our tests on 28 metals, its plasma frequencies missed the measured ones by 13% in the median and were mostly too high, most of all in the magnets Fe and FeSn, at 1.7 and 2.6 times the measured."}, "notes": ["BoltzTraP2 interpolated the bands from 195 irreducible k-points. The sums over the Fermi surface are at 300 K, without spin–orbit coupling. The plasma frequency is Drude's, unscreened. All electrons are taken to have one mean free path λ, which isn't calculated. Correlations that make electrons heavier are left out."], "structure": {"cell": {"a": 5.494}, "sites": [["Zr", "6f", 0.2486, 0, 0.5], ["Au", "1a", 0, 0, 0], ["Ga", "1b", 0.5, 0.5, 0.5]], "relaxed_in": "r²SCAN", "starting_structure": "a guess, made by putting other elements into a known structure and scaling its cell"}, "values": {"plasma_frequency_eV": 3.19, "rms_fermi_velocity_1e5_m_per_s": 2.88, "resistivity_times_mean_free_path_1e-16_ohm_m2": 15.9}, "ground_state": {"method": "r²SCAN", "program": "dft", "energy_above_hull_meV_per_atom": 19, "magnetic_order": "none"}, "notes_on_the_results": {"notes": ["On their own k-mesh, these sums have 0.97 states per eV and atom at the Fermi level."]}, "run_times": {"this_property": ["r²SCAN single point with band energies, 2 runs (8 atoms, 250 k-points): 9 s (bands at 35 k-points) and 13 s (bands at 88 k-points) on 4 vCPUs (AMD EPYC).", "r²SCAN single point with band energies, 3 runs (8 atoms, 250 k-points): from 8 s (bands at 195 k-points) to 16 s (bands at 320 k-points) on 16 vCPUs (AMD EPYC), summing to 37 s.", "BoltzTraP2, band interpolation and Boltzmann transport, 3 runs (8 atoms): from 3 s (9 bands, 35 irreducible k-points) to 4 s (9 bands, 195 irreducible k-points) on 4 vCPUs (AMD EPYC), summing to 10 s.", "Together these used 12 vCPU-minutes."]}}